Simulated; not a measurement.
{"formula": "Nb3AsS3", "space_group": "P6_3/m", "property": "Bader charges", "method": {"name": "r²SCAN, with Bader's analysis of the density", "program": "our DFT code", "known_error": "In our tests on over 100 crystals, our DFT code's and VASP's mean charges of an element differed by 0.01 e in the median, and by about 0.3 e at most, in perchlorates, where our DFT code's match a calculation with all the electrons."}, "notes": ["A Bader charge is not an oxidation state: in a salt it's usually smaller, and in an alloy it also counts how the atoms share the space.", "Our own script averages the atoms' charges, and gives any maximum of the density on a bond between two like atoms of a non-metal or metalloid to those atoms.", "Electrons between the atoms, as in an electride, count as an atom's unless the density has a maximum there."], "structure": {"cell": {"a": 9.645, "c": 3.526}, "sites": [["Nb", "6h", 0.4837, 0.1143, 0.25], ["As", "2c", "1/3", "2/3", 0.25], ["S", "6h", 0.3481, 0.2933, 0.25]], "relaxed_in": "r²SCAN", "starting_structure": "a guess, made by putting other elements into another crystal's structure, and relaxing or resizing it with learned potentials"}, "values": {"mean_charges_e": {"Nb": 1.42, "As": -1.18, "S": -1.03}, "mean_basin_volumes_Å3": {"Nb": 13.5, "As": 20.6, "S": 24.3}}, "ground_state": {"method": "r²SCAN", "program": "our DFT code", "energy_above_hull_meV_per_atom": 55, "magnetic_order": "none"}, "notes_on_the_results": {"notes": ["The basins leave out 6% of the cell, where the density is under 0.001 electrons per bohr³."]}, "run_times": {"this_property": ["Our DFT code, r²SCAN single point with Bader charges (14 atoms, 350 k-points): 32 s on 4 vCPUs (AMD EPYC)."]}}